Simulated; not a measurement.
{"property": "segregation of a dopant, solute or vacancy to a planar fault", "host": "CdSe", "host_structure": "wurtzite", "fault": "I2 stacking fault on (0 0 0 1)", "guest": "Ag on a site of Cd, at a charge of −1", "series": ["Guests on sites of Cd at the I2 stacking fault on (0 0 0 1) in wurtzite CdSe"], "definition": "A segregation energy is that of the cell with the guest at a site, less that with it at the reference, 13.7 Å from the fault's middle. A negative one means that the fault binds the guest. The cell has a uniform background of opposite charge, and no free carriers. The record is for this charge alone, which needn't be the stable one. The fault is polar: in r²SCAN an electron's potential energy steps by −0.051 eV across it, as the height rises towards the cation face. So a negative guest lies 0.051 eV higher anywhere below the fault, until free carriers screen the step. Its energies are shifted to count from the crystal on the other side, with the repeated cell's own field taken out. Every method takes r²SCAN's step, so they agree more than they otherwise would. ", "method": "r²SCAN in VASP 6.6.1, with plane waves and PAW, in a fixed periodic cell of 192 sites, in which the faults lie 28 Å apart and the guest 15.1 Å from its images. The learned potential PET-MAD, which knows no charge, relaxed 20 starts, with the guest or its neighbours pushed off each site. r²SCAN relaxed every atom, from each ideal site, shaken and without symmetry. It took the PAW files Se, Cd and Ag, and our own optimiser moved the atoms. Any Bader charges are critic2's, on VASP's grid, and any moments are within the PAW spheres. The plane waves had a cutoff of 350 eV, with Gaussian smearing of 0.01 eV, and energies are taken to zero width. The k-mesh was 2×2×1, shifted off Γ. Each final structure was run with and without spin, unless it had closed shells and a gap of over 0.4 eV, and the lower state kept. HSE06 and PBEsol repeated the main sites as single points on r²SCAN's structures, at 350 and 350 eV. The structures were scaled by 0.992 for PBEsol, which brings the pure host to that functional's own volume. HSE06 began from r²SCAN's spin, at the one k-point (¼, ¼, ¼) and with a coarser grid for the orbitals, and its energies add r²SCAN's change from those to its own mesh and grid. There is no spin–orbit coupling, and no vibration or temperature. Neighbours are listed out to 3.24 Å, or to 1.22 times the nearest one's distance if that is more. The clean fault's and the perfect crystal's values are from smaller cells, with their own meshes and cutoffs. VASP's warning BRMIX is harmless where it comes from starting a charged cell with neutral atoms' densities.", "known_errors": "No segregation energy has been checked against a measurement. Wider or longer cells moved ten guests' energies by 0.003 eV (3%) on average, and at most by 0.019. A search with about three times the starts, and harder shakes, changed one of 32 cases drawn at random by over 0.01 eV: an interstitial H, by 0.08. None of those guests had a lone pair. Any checks and tests that are quoted were made in another program, our DFT code, on like cells. On 33 cases in semiconductors, the two programs' segregation energies differed on average by 0.005 eV (2%) in r²SCAN and 0.004 (2%) in HSE06, and at most by 0.04 of 1.5 eV.", "segregation_energy_on_the_site_nearest_the_fault's_middle_eV": {"r2SCAN": 0.011, "HSE06": 0.013, "PBEsol": 0.01}, "agreement": "A method is within 0.01 of zero, so the sign is unsure. They span 0.003, or 26% of their mean size.", "lowest_site_near_the_fault": {"height_ang": 3.98, "segregation_energy_eV": {"r2SCAN": -0.004, "HSE06": -0.003, "PBEsol": -0.003}}, "sites": [{"height_ang": 0.44, "segregation_energy_eV": {"r2SCAN": 0.011, "HSE06": 0.013, "PBEsol": 0.01}, "r2SCAN": {"without_the_guest": {"stacking": "cubic", "neighbours_ang": "4 Se at 2.660"}, "neighbours_ang": "4 Se at 2.642", "move_off_the_site_ang": 0.02, "bader_charge_e": 0.3, "gap_on_a_mesh_that_misses_the_band_edges_eV": 1.41}}, {"height_ang": -3.11, "segregation_energy_eV": {"r2SCAN": 0.041, "HSE06": 0.046, "PBEsol": 0.038}, "r2SCAN": {"without_the_guest": {"stacking": "cubic", "neighbours_ang": "3 Se at 2.658, 1 Se at 2.663"}, "neighbours_ang": "1 Se at 2.635, 3 Se at 2.644", "move_off_the_site_ang": 0.03, "bader_charge_e": 0.3, "gap_on_a_mesh_that_misses_the_band_edges_eV": 1.37}}, {"height_ang": 3.98, "segregation_energy_eV": {"r2SCAN": -0.004, "HSE06": -0.003, "PBEsol": -0.003}, "r2SCAN": {"without_the_guest": {"stacking": "hexagonal", "neighbours_ang": "4 Se at 2.662"}, "neighbours_ang": "3 Se at 2.643, 1 Se at 2.649", "move_off_the_site_ang": 0.01, "bader_charge_e": 0.3, "gap_on_a_mesh_that_misses_the_band_edges_eV": 1.42}}, {"height_ang": 11.07, "segregation_energy_eV": {"r2SCAN": 0.0}, "r2SCAN": {"without_the_guest": {"stacking": "hexagonal", "neighbours_ang": "4 Se at 2.661"}, "neighbours_ang": "1 Se at 2.639, 3 Se at 2.645", "move_off_the_site_ang": 0.03, "bader_charge_e": 0.3, "gap_on_a_mesh_that_misses_the_band_edges_eV": 1.37}}, {"height_ang": -13.74, "role": "the reference", "stands_at_eV": 0.051, "r2SCAN": {"without_the_guest": {"stacking": "hexagonal", "neighbours_ang": "4 Se at 2.661"}, "neighbours_ang": "4 Se at 2.644", "move_off_the_site_ang": 0.03, "bader_charge_e": 0.3, "gap_on_a_mesh_that_misses_the_band_edges_eV": 1.35}}], "clean_fault_r2SCAN": {"energy_mJ_per_m2": 1.7, "expansion_along_the_normal_ang": 0.0, "volume_for_each_site_ang3": 29.0}, "perfect_crystal_r2SCAN": {"space_group": "P6_3mc (186)", "unstrained_cell_to_which_the_indices_refer": {"a_ang": 4.347, "b_ang": 4.347, "c_ang": 7.089, "alpha": 90.0, "beta": 90.0, "gamma": 120.0}, "bulk_modulus_at_fixed_shape_and_sites_GPa": 52, "unstrained_gap_on_its_own_denser_mesh_eV": 1.08}, "structures_r2SCAN": {"about": "The atoms are those nearest the guest, in Å from it, with z along the fault's normal.", "cell_ang": [[13.04, -7.529, 0.0], [0.0, 15.057, 0.0], [-2.173, -1.255, 28.355]], "at_a_height_of_0.44_ang": ["Ag 0.000 0.000 0.000", "Se 0.001 2.489 -0.885", "Se -2.156 -1.245 -0.885", "Se -0.005 -0.004 2.643", "Se 2.156 -1.246 -0.885", "Cd 2.131 1.230 3.515", "Cd -2.141 1.231 3.517", "Cd -0.004 -2.471 3.519", "Cd -2.130 3.749 -0.037", "Cd 2.129 3.750 -0.036", "Cd 4.313 -0.032 -0.037", "Cd -2.184 -3.720 -0.037", "Cd -2.182 -1.261 -3.502", "Cd 2.183 -3.721 -0.037", "Cd -4.314 -0.032 -0.037", "Cd 0.003 2.522 -3.503", "Cd 2.186 -1.261 -3.502"], "at_the_reference": ["Ag 0.000 0.000 0.000", "Se -0.001 0.000 2.641", "Se 2.154 1.244 -0.902", "Se 0.000 -2.486 -0.903", "Se -2.153 1.244 -0.903", "Cd 2.137 1.235 3.508", "Cd -0.001 -2.468 3.508", "Cd -2.139 1.234 3.508", "Cd -2.128 -3.748 -0.051", "Cd 2.127 -3.749 -0.052", "Cd -4.311 0.033 -0.052", "Cd 2.183 3.718 -0.051", "Cd 4.311 0.033 -0.051", "Cd -2.184 3.718 -0.052", "Cd 0.003 -2.508 -3.522", "Cd -2.171 1.257 -3.521", "Cd 2.177 1.258 -3.521", "Se 0.003 0.002 -4.443"]}, "run_times": ["r²SCAN relaxation of the perfect crystal, in VASP (4 atoms): 225 s on 16 vCPUs (AMD EPYC).", "r²SCAN relaxation of a fault, with single points of it and of the perfect crystal, in VASP, 2 runs (16 to 28 atoms): 248 to 739 s each on 32 vCPUs (AMD EPYC).", "a search of a guest's sites and forms on the learned potential PET-MAD (192 atoms): 56 s on 16 vCPUs (Intel Xeon).", "r²SCAN runs of the wide cell without a guest, in VASP, 2 runs (192 atoms): 1,407 to 6,526 s each on 32 vCPUs (AMD EPYC, Intel Xeon).", "r²SCAN relaxation and single point of a guest at one site, in VASP, 5 runs (192 atoms): 4,379 to 8,477 s each on 32 vCPUs (AMD EPYC).", "HSE06 single points on r²SCAN's structures, in VASP, 4 runs (192 atoms): 6,164 to 10,013 s each on 32 vCPUs (Intel Xeon).", "PBEsol search for the perfect crystal's volume, in VASP (4 atoms): 29 s on 16 vCPUs (Intel Xeon).", "PBEsol single points on r²SCAN's structures, in VASP, 4 runs (192 atoms): 805 to 1,066 s each on 32 vCPUs (AMD EPYC)."]}